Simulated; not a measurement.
{"formula": "TlInCl3", "space_group": "P-3", "property": "orbital make-up of the electronic states", "method": {"name": "r²SCAN+rVV10, with Löwdin's projections of the states", "program": "our DFT code", "known_error": "In our tests on 61 crystals, our DFT code and VASP agreed within 0.05 eV on a centre and 1 point on a share nine times in ten, but another choice of orbitals often changes a share by 10 to 60% of itself, and typically moves a centre by 0.1 eV, or by 0.3 for an early metal's d and 0.7 for a metal's p."}, "notes": ["Our DFT code projects the states on free atoms' orbitals, made orthogonal by Löwdin's method, and our own script averages over energy, so counts and shares are approximate.", "A shell's centre is the mean energy of the middle 80% of its filled states, over all its element's atoms, and its marks are the means around their 10% and 90% points. Its count includes its share of the bonds, so a formally empty shell has one too.", "Energies are from the valence-band top, and states are counted down to −17 eV. A shell may have gaps between its marks, so its centre is a mean and needn't be a level. Weight in a distant band can pull a mark far out, and the centre too.", "The shares of the highest filled and the lowest empty state are means over any states that are degenerate with them. Those within 0.3 eV can differ, since a flatter band nearby can outweigh that state.", "The rest of the states lies in shells that aren't named, such as most elements' outer s, or in no orbital, as between the atoms.", "These states are calculated without spin–orbit coupling, which would split In 5p and Tl 6p.", "The remaining notes are on the crystal's structure and ground state.", "Without spin–orbit coupling, the gap in r²SCAN+rVV10 of a halide of Tl or Pb is typically about 10% too narrow."], "caution": "The crystal's structure or ground state is in some doubt; see the notes after the results.", "structure": {"cell": {"a": 8.083, "c": 10.507}, "sites": [["Tl", "2c", 0, 0, 0.2355], ["Tl", "2d", "1/3", "2/3", 0.3712], ["In", "2d", "1/3", "2/3", 0.7392], ["In", "2d", "1/3", "2/3", 0.9963], ["Cl", "6g", 0.0875, 0.3951, 0.12], ["Cl", "6g", 0.1004, 0.3842, 0.6193]], "relaxed_in": "r²SCAN+rVV10", "starting_structure": "a guess, made by putting other elements into another crystal's structure, and relaxing or resizing it with learned potentials"}, "values": {"filled_shells": {"Tl 6s": {"electrons_per_atom": 2.0, "centre_eV": -2.95, "lower_mark_eV": -4.6, "upper_mark_eV": -0.5}, "Tl 6p": {"electrons_per_atom": 0.7, "centre_eV": null, "lower_mark_eV": null, "upper_mark_eV": -1.6}, "In 5s": {"electrons_per_atom": 1.0, "centre_eV": -4.63, "lower_mark_eV": -11.0, "upper_mark_eV": -0.4}, "In 5p": {"electrons_per_atom": 1.4, "centre_eV": null, "lower_mark_eV": null, "upper_mark_eV": -0.5}, "Cl 3p": {"electrons_per_atom": 5.4, "centre_eV": -2.03, "lower_mark_eV": -4.0, "upper_mark_eV": -0.9}}, "shares_within_0.3_eV_of_the_valence_band_top_percent": {"Cl 3p": 59, "In 5p": 18, "In 5s": 14, "Tl 6s": 6, "Tl 6p": 1, "the rest": 3}, "shares_within_0.3_eV_of_the_conduction_band_bottom_percent": {"In 5s": 52, "Cl 3p": 24, "Tl 6p": 13, "In 5p": 3, "Tl 6s": 1, "the rest": 8}, "shares_of_the_highest_filled_state_percent": {"Cl 3p": 61, "In 5p": 17, "In 5s": 14, "Tl 6s": 5, "the rest": 3}, "shares_of_the_lowest_empty_state_percent": {"In 5s": 52, "Cl 3p": 22, "Tl 6p": 15, "In 5p": 3, "the rest": 9}}, "ground_state": {"method": "r²SCAN+rVV10", "program": "our DFT code", "energy_above_hull_meV_per_atom": 1, "magnetic_order": "none"}, "notes_on_the_results": {"notes": ["Part of Tl 6p lies far down, among the s bands, which pull its lower mark down to −14.7 eV, and can pull its centre too, which comes out at −4.59 eV, so neither is given as a value.", "Part of In 5p lies far down, among the s bands, which pull its lower mark down to −14.8 eV, and can pull its centre too, which comes out at −5.07 eV, so neither is given as a value.", "The remaining notes are on the crystal's structure and ground state.", "Learned potentials relaxed some other structures of this formula and put them higher, and DFT didn't calculate them, so one may still be lower."]}, "run_times": {"this_property": ["Our DFT code, r²SCAN+rVV10 single point with density of states (20 atoms, 48 k-points, 384-point k-mesh for the density of states): 21 s on 16 vCPUs (AMD EPYC)."]}}